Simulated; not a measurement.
{"formula": "Pb4LuSb3O13", "space_group": "R3m", "property": "effective masses", "method": {"name": "r²SCAN without spin–orbit coupling or phonons, as the bare bands' conductivity masses, averaged over each edge's carriers at 300 K", "program": "The DFT code and BoltzTraP2 26.3.1", "known_error": "We have no test on bands as narrow as its holes', whose masses depend strongly on the functional, and whose real carriers often hop as small polarons, while in our tests the electrons' masses of 12 semiconductors were 8% off HSE06's."}, "notes": ["A carrier's mass is the harmonic mean over directions.", "The distance to the next band is the least at one k-point, among the states within 0.1 eV of the edge.", "Spin–orbit coupling on its heavy atoms can change the masses markedly.", "r²SCAN puts lutetium's filled 4f level too high, so it may form the valence top here or mix into it, where a real crystal's doesn't.", "Values are capped at 50 mₑ. A heavier mass is only rough, and the interpolation's noise can make it far too light.", "Coordinates of k are in the reciprocal axes of the conventional cell.", "The remaining notes are on the crystal's structure and ground state.", "The gap in r²SCAN is typically 20 to 30% too narrow, by our tests.", "With spin–orbit coupling a gap in r²SCAN is usually too narrow, so it needn't be nearer the real one than the gap without."], "structure": {"cell": {"a": 7.536, "c": 18.54}, "sites": [["Pb", "3a", 0, 0, 0], ["Pb", "9b", 0.166, 0.834, 0.8306], ["Lu", "3a", 0, 0, 0.4973], ["Sb", "9b", 0.1672, 0.8328, 0.3305], ["O", "3a", 0, 0, 0.8768], ["O", "9b", 0.1308, 0.8692, 0.6807], ["O", "9b", 0.1444, 0.8556, 0.4348], ["O", "9b", 0.1921, 0.8079, 0.2272], ["O", "9b", 0.2019, 0.7981, 0.9797]], "relaxed_in": "r²SCAN", "starting_structure": "a guess, made by putting other elements into another crystal's structure, and relaxing or resizing it with learned potentials"}, "values": {"electron_mass_mₑ": 0.34, "electron_masses_by_direction_mₑ": {"in the ab plane": 0.37, "along c": 0.31}, "electron_density_of_states_mass_mₑ": 0.34, "effective_density_of_conduction_states_at_300_K_per_cm3": 5e+18, "conduction_bottom_at": "Γ", "distance_to_the_next_conduction_band_eV": 1.42, "hole_mass_mₑ": 3.1, "hole_masses_by_direction_mₑ": {"in the ab plane": 2.1, "along c": "over 50"}, "hole_density_of_states_mass_mₑ": 11, "effective_density_of_valence_states_at_300_K_per_cm3": 8.7e+20, "valence_top_at": "zone-boundary point k = (0, 0.5, 1)", "distance_to_the_next_valence_band_eV": 0.03}, "ground_state": {"method": "r²SCAN", "program": "dft", "energy_above_hull_meV_per_atom": 0, "magnetic_order": "none"}, "notes_on_the_results": {"notes": ["Holes, whose edge lies at the zone-boundary point k = (0, 0.5, 1): 2.09 mₑ in the ab plane and 180 along c, with a harmonic mean of 3.12. Their density-of-states mass, with all bands and valleys, is 10.6 mₑ. At the edge's own wavevector, the next band lies 0.13 eV lower. Among the states within 0.1 eV of the edge, that vertical distance falls to about 0.03 eV."]}, "run_times": {"this_property": ["r²SCAN single point with band energies (21 atoms, 3×3×3 k-mesh, bands at 32 k-points): 48 s on 4 vCPUs (Intel Xeon).", "r²SCAN single point with band energies, 5 runs (21 atoms, 3×3×3 k-mesh): from 7 s (bands at 34 k-points) to 70 s (bands at 320 k-points) on 16 vCPUs, summing to 3.3 min.", "BoltzTraP2, band interpolation and Boltzmann transport (21 atoms, 4 bands, 486 irreducible k-points): 18 s on 4 vCPUs (AMD EPYC).", "Together these used 57 vCPU-minutes."]}}